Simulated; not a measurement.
{"material": "C2/c Y₂SiO₅(20-1) on P6₃/mmc WSe₂(0001)", "family": "junctions of semiconductors and insulators", "design": {"substrate": "WSe2", "film": "Y2SiO5", "fit": 1}, "method": "One abrupt interface between two stoichiometric slabs in vacuum, at 0 K, with the film strained to the substrate. Indices are on the axes of each space group's standard setting. Each crystal was relaxed beforehand in r²SCAN+rVV10 in VASP. The learned potential PET-MAD ranked its faces and endings, and with D3 chose the arrangement, and but for magnetic metals and some other magnets set the film's thinning and inner displacements and each slab's far face, which DFT holds as they are. r²SCAN+rVV10 in our DFT code (PAW, 480 eV, dipole correction) relaxed up to 6 Å on each side of the interface, and the same atoms of each slab alone, for up to three pairs of endings. The values are those of the pair with the highest work of separation less the cost of its two cuts, which is the potential's less what the bare slabs gain in DFT. Band edges are those of the unstrained bulk crystals in HSE06, plus any spin–orbit shift from r²SCAN in VASP, lined up by the atoms' potentials in each slab's middle, and followed to the interface along any field there.", "check_against_measurements": {"summary": "The valence offsets were compared with published measurements on 103 pairs, whatever face was measured, and the conduction offsets on 40, many of them derived from measured gaps. They were 0.91 and 0.93 eV off (root mean square). Half of the valence offsets were within 0.38 eV, but 19 missed by over 1 eV, and the worst by 3.9 eV. Sorted afterwards, those with a face that is said to be made neutral by a partly filled plane, or with a warning of a field, did no better than predicting no change, and those with a gap of over 6 eV were about 1.2 eV off. The work and the dipole are unchecked. About a fifth of the library was added after this comparison: most of its magnets, ordered alloys and semimetals, every crystal of over 24 atoms, and those with Pr, Nd or a noble gas.", "properties": {"valence offset": {"bar": "missed, with a mean error in a change of 0.92 eV, against a bar of 0.35 and 1.76 for predicting no change", "least_change_taken_as_resolved": "0.95 eV"}, "conduction offset": {"bar": "missed, with a mean error in a change of 0.70 eV, against a bar of 0.35 and 1.42 for predicting no change", "least_change_taken_as_resolved": "0.95 eV"}}}, "known_limit": "Our DFT code often warns that a k-mesh, which is shifted off Γ, lacks the crystal's symmetry. For 107 bulk crystals with that warning, the HSE06 gaps were within 0.1 eV of VASP's. Its effect on the slabs is untested.", "warnings": ["Only those faces of Y₂SiO₅ that have small cells were tried, so it may have one of lower energy.", "Nothing tests how far the two crystals would react in time, or whether this interface could be grown. Other faces, endings or oxygen contents can give very different values."], "caution": "Some of these results are doubtful; see the notes after them.", "substrate": {"formula": "WSe2", "space_group": "P6_3/mmc", "lattice_lengths_A": [3.299, 3.299, 13.083], "face": "(0001)", "cells_in_the_ending": 1, "outer_planes_before_relaxing": "Se, W at 1.7 Å", "on_the_relaxed_bare_face": "each element's outermost atom lies at a depth of 0.0 Å for Se and 1.7 Å for W", "hse06_gap_eV": 1.42, "r2scan_rvv10_gap_without_spin_orbit_coupling_eV": 1.12, "spin_orbit_coupling_included": true, "bare_ionisation_energy_eV": 5.12, "bare_electron_affinity_eV": 3.7}, "film": {"formula": "Y2SiO5", "space_group": "C2/c", "lattice_lengths_A": [14.412, 6.704, 10.377], "face": "(20-1)", "cells_in_the_ending": 1, "outer_planes_before_relaxing": "O, YO at 1.0 Å, YSiO₂ at 1.5 Å, O at 1.6 Å", "on_the_relaxed_bare_face": "each element's outermost atom lies at a depth of 0.0 Å for O, 0.9 Å for Y and 1.2 Å for Si", "note": "The lattice lengths are the unstrained crystal's, and the bare levels the strained film's.", "hse06_gap_eV": 6.56, "r2scan_rvv10_gap_without_spin_orbit_coupling_eV": 5.42, "spin_orbit_coupling_included": true, "bare_ionisation_energy_eV": 7.33, "bare_electron_affinity_eV": 0.77}, "fit": "2 cells of Y₂SiO₅(20-1) on 12 of WSe₂(0001), with [010] along [11-20], in 113.1 Å² and 336 atoms; the film is strained by −1.6% and −4.1% in the plane and +1.8% along its normal", "values": {"valence_offset_eV": -2.12, "conduction_offset_eV": 3.02, "work_of_separation_J_per_m2": 0.38, "shortest_distance_across_A": 2.78, "interface_dipole_eV": 0.09, "alignment": "straddling (type I), with the lower conduction edge in WSe₂ and the higher valence edge in WSe₂"}, "standard_errors": {}, "definitions": {"valence_offset_eV": "The film's valence edge less the substrate's.", "conduction_offset_eV": "The film's conduction edge less the substrate's.", "work_of_separation_J_per_m2": "The energy to part the interface into two relaxed slabs, with the film still strained.", "shortest_distance_across_A": "The shortest distance between an atom of the substrate and one of the film.", "interface_dipole_eV": "How far joining raises the film's levels against the substrate's, from where a common vacuum level puts them."}, "search": ["the learned potential PET-MAD, with D3's dispersion, relaxed 32 placings, and has a work of separation of 0.41 J/m² for this one", "WSe₂ ends, before relaxing and in one cell of its face, in Se, W at 1.7 Å", "Y₂SiO₅ ends, before relaxing and in one cell of its face, in O, YO at 1.0 Å, YSiO₂ at 1.5 Å, O at 1.6 Å"], "other_endings": [], "bonding": "shortest distance across 2.78 Å (O–Se, the film's atom first); contacts within 1.17 times their covalent radii and 0.7 Å of both atoms' shortest: Y–Se 2.7 per nm² at 3.17–3.45 Å", "structure": {"cell_A": [[-6.599, 0.0, 0.0], [0.0, -17.144, 0.0], [0.0, 0.0, 60.48]], "symbols": "Se W Se Se W Se Se W Se Se W Se Se W Se Se W Se Se W Se Se W Se Se W Se Se W Se Se W Se Se W Se Se W Se Se W Se Se W Se Se W Se Se W Se Se W Se Se W Se Se W Se Se W Se Se W Se Se W Se Se W Se Se W Se Se W Se Se W Se Se W Se Se W Se Se W Se Se W Se Se W Se Se W Se Se W Se Se W Se Se W Se Se W Se Se W Se Se W Se Se W Se Se W Se Se W Se Se W Se Se W Se Se W Se Se W Se Se W Se Se W Se O O Y O Si Y O O O O Y Si O Y O O O O Y O Si Y O O O O Y Si O Y O O O O Y O Si Y O O O O Y Si O Y O O O O Y O Si Y O O O O Y Si O Y O O O O Y O Si Y O O O O Y Si O Y O O O O Y O Si Y O O O O Y Si O Y O O O O Y O Si Y O O O O Y Si O Y O O O O Y O Si Y O O O O Y Si O Y O O O O Y O Si Y O O O O Y Si O Y O O O O Y O Si Y O O O O Y Si O Y O O O O Y O Si Y O O O O Y Si O Y O O O O Y O Si Y O O O O Y Si O Y O O", "substrate_atoms": 144, "positions_from_the_learned_potential_A": [[-3.29, -13.34, 7.0], [-4.95, -12.39, 8.66], [-3.3, -13.34, 10.32], [-4.95, -12.38, 13.64], [-3.3, -13.33, 15.3], [-4.95, -12.38, 16.97], [-3.3, -13.33, 20.18], [-4.95, -12.38, 21.85], [-3.3, -13.33, 23.51], [-4.95, -14.21, 26.72], [-3.31, -15.16, 28.39], [-4.97, -14.21, 30.02], [-6.59, -13.34, 7.0], [-1.65, -12.39, 8.66], [-6.59, -13.34, 10.32], [-1.65, -12.38, 13.64], [0.0, -13.33, 15.3], [-1.65, -12.38, 16.97], [0.0, -13.33, 20.18], [-1.65, -12.38, 21.85], [0.0, -13.33, 23.51], [-1.66, -14.2, 26.73], [-0.01, -15.15, 28.38], [-1.66, -14.2, 30.05], [-1.64, -10.48, 7.0], [-3.3, -9.53, 8.66], [-1.65, -10.48, 10.32], [-3.3, -9.52, 13.64], [-1.65, -10.48, 15.3], [-3.3, -9.52, 16.97], [-1.65, -10.48, 20.18], [-3.3, -9.52, 21.85], [-1.65, -10.48, 23.51], [-3.3, -11.35, 26.73], [-1.65, -12.3, 28.4], [-3.31, -11.34, 30.04], [-3.29, -7.63, 7.0], [-4.95, -6.67, 8.66], [-3.3, -7.63, 10.32], [-4.95, -6.67, 13.64], [-3.3, -7.62, 15.3], [-4.95, -6.67, 16.97], [-3.3, -7.62, 20.18], [-4.95, -6.67, 21.85], [-3.3, -7.62, 23.51], [-4.95, -8.49, 26.72], [-3.3, -9.44, 28.37], [-4.94, -8.48, 30.02], [-4.94, -10.48, 7.0], [-6.59, -9.53, 8.66], [-4.95, -10.48, 10.32], [0.0, -9.52, 13.64], [-4.95, -10.48, 15.3], [0.0, -9.52, 16.97], [-4.95, -10.48, 20.18], [0.0, -9.52, 21.85], [-4.95, -10.48, 23.51], [-0.0, -11.35, 26.73], [-4.96, -12.3, 28.39], [-6.6, -11.34, 30.07], [-6.59, -7.63, 7.0], [-1.65, -6.67, 8.66], [-6.59, -7.63, 10.32], [-1.65, -6.67, 13.64], [0.0, -7.62, 15.3], [-1.65, -6.67, 16.97], [0.0, -7.62, 20.18], [-1.65, -6.67, 21.85], [0.0, -7.62, 23.51], [-1.64, -8.49, 26.73], [-6.6, -9.44, 28.39], [-1.66, -8.5, 30.06], [-1.64, -4.77, 7.0], [-3.3, -3.82, 8.66], [-1.65, -4.77, 10.32], [-3.3, -3.81, 13.64], [-1.65, -4.76, 15.3], [-3.3, -3.81, 16.97], [-1.65, -4.76, 20.18], [-3.3, -3.81, 21.85], [-1.65, -4.76, 23.51], [-3.29, -5.62, 26.73], [-1.65, -6.59, 28.4], [-3.3, -5.64, 30.06], [-3.29, -1.91, 7.0], [-4.95, -0.96, 8.66], [-3.3, -1.91, 10.32], [-4.95, -0.95, 13.64], [-3.3, -1.9, 15.3], [-4.95, -0.95, 16.97], [-3.3, -1.9, 20.18], [-4.95, -0.95, 21.85], [-3.3, -1.9, 23.51], [-4.95, -2.78, 26.75], [-3.31, -3.73, 28.41], [-4.95, -2.77, 30.08], [-4.94, -4.77, 7.0], [-6.59, -3.82, 8.66], [-4.95, -4.77, 10.32], [0.0, -3.81, 13.64], [-4.95, -4.76, 15.3], [0.0, -3.81, 16.97], [-4.95, -4.76, 20.18], [0.0, -3.81, 21.85], [-4.95, -4.76, 23.51], [-0.01, -5.62, 26.74], [-4.94, -6.58, 28.37], [-6.58, -5.65, 30.03], [-6.59, -1.91, 7.0], [-1.65, -0.96, 8.66], [-6.59, -1.91, 10.32], [-1.65, -0.95, 13.64], [0.0, -1.9, 15.3], [-1.65, -0.95, 16.97], [0.0, -1.9, 20.18], [-1.65, -0.95, 21.85], [0.0, -1.9, 23.51], [-1.65, -2.78, 26.76], [-6.59, -3.73, 28.41], [-1.66, -2.77, 30.06], [-1.64, -16.2, 7.0], [-3.3, -15.25, 8.66], [-1.65, -16.2, 10.32], [-3.3, -15.24, 13.64], [-1.65, -16.19, 15.3], [-3.3, -15.24, 16.97], [-1.65, -16.19, 20.18], [-3.3, -15.24, 21.85], [-1.65, -16.19, 23.51], [-3.3, -17.07, 26.74], [-1.66, -0.86, 28.41], [-3.31, -17.06, 30.08], [-4.94, -16.2, 7.0], [-6.59, -15.25, 8.66], [-4.95, -16.2, 10.32], [0.0, -15.24, 13.64], [-4.95, -16.19, 15.3], [0.0, -15.24, 16.97], [-4.95, -16.19, 20.18], [0.0, -15.24, 21.85], [-4.95, -16.19, 23.51], [-0.0, -17.08, 26.74], [-4.94, -0.88, 28.41], [-6.59, -17.06, 30.05], [-4.26, -2.62, 53.48], [-1.62, -15.11, 52.9], [-6.11, -15.6, 52.55], [-6.13, -13.38, 52.42], [-3.89, -1.64, 52.29], [-1.66, -12.98, 52.32], [-3.76, -12.21, 52.06], [-4.74, -0.23, 52.38], [-4.37, -14.75, 51.45], [-4.56, -2.4, 50.96], [-0.1, -1.59, 51.33], [-4.87, -13.2, 51.42], [-2.39, -1.23, 51.77], [-2.66, -16.07, 51.25], [-0.43, -16.56, 50.88], [-2.05, -14.01, 50.25], [-5.35, -12.71, 49.97], [-0.59, -1.72, 49.3], [-2.92, -2.18, 49.19], [-2.63, -16.9, 48.96], [-1.86, -13.66, 48.7], [-0.34, -16.72, 48.64], [-4.95, -15.7, 48.57], [-1.11, -12.25, 48.4], [-4.61, -1.05, 48.1], [-0.88, -14.72, 47.96], [-5.46, -13.68, 47.9], [-3.91, -16.75, 47.91], [-3.18, -13.51, 47.73], [-6.22, -2.54, 47.48], [-1.91, -2.97, 47.29], [-0.27, -0.53, 46.62], [-3.57, -16.38, 46.39], [-5.21, -13.94, 45.72], [-2.92, -14.36, 45.53], [-6.47, -3.39, 45.29], [-0.61, -0.16, 45.09], [-2.16, -3.23, 45.1], [-4.17, -2.19, 45.04], [-1.31, -15.85, 44.9], [-1.16, -13.26, 44.5], [-1.6, -1.21, 44.36], [-3.62, -0.17, 44.3], [-5.17, -3.24, 44.31], [-5.89, -0.01, 44.12], [-6.16, -14.75, 43.88], [-3.86, -15.18, 43.68], [-5.5, -12.74, 43.01], [-5.51, -2.87, 42.79], [-3.86, -0.43, 42.12], [-6.16, -0.86, 41.92], [-5.9, -15.6, 41.68], [-5.17, -12.37, 41.49], [-3.62, -15.44, 41.5], [-1.6, -14.4, 41.44], [-1.16, -2.35, 41.3], [-1.31, -16.9, 40.89], [-4.18, -13.43, 40.75], [-2.16, -12.38, 40.7], [-0.61, -15.45, 40.71], [-6.48, -12.22, 40.52], [-2.92, -1.25, 40.27], [-5.21, -1.68, 40.08], [-3.57, -16.38, 39.41], [-0.27, -15.08, 39.18], [-1.91, -12.64, 38.51], [-6.22, -13.07, 38.32], [-3.17, -2.1, 38.08], [-3.92, -16.01, 37.87], [-5.49, -1.95, 37.92], [-0.91, -0.83, 37.95], [-4.64, -14.56, 37.69], [-4.37, -11.88, 37.44], [-4.95, -17.07, 37.22], [-0.34, -16.03, 37.15], [-1.84, -1.91, 37.15], [-2.63, -15.84, 36.84], [-2.92, -13.42, 36.63], [-0.6, -13.88, 36.51], [-5.37, -2.87, 35.82], [-2.03, -1.55, 35.6], [-0.41, -16.17, 34.9], [-2.67, -16.66, 34.56], [-2.39, -14.33, 34.12], [-4.9, -2.39, 34.36], [-0.11, -14.01, 34.49], [-4.59, -13.19, 34.89], [-4.37, -0.85, 34.29], [-4.71, -15.36, 33.45], [-0.46, -11.96, 33.75], [-1.71, -2.57, 33.52], [-3.88, -13.95, 33.58], [-6.17, -2.21, 33.36], [-6.12, -17.13, 33.16], [-1.66, -0.47, 32.93], [-4.2, -12.95, 32.4], [-0.97, -11.19, 53.48], [-4.92, -6.54, 52.9], [-2.81, -7.03, 52.55], [-2.83, -4.81, 52.42], [-0.59, -10.21, 52.29], [-4.96, -4.41, 52.32], [-0.46, -3.64, 52.06], [-1.44, -8.8, 52.38], [-1.07, -6.18, 51.45], [-1.26, -10.97, 50.96], [-3.4, -10.16, 51.33], [-1.57, -4.63, 51.42], [-5.68, -9.8, 51.77], [-5.96, -7.5, 51.25], [-3.73, -7.99, 50.88], [-5.35, -5.44, 50.25], [-2.05, -4.14, 49.97], [-3.89, -10.29, 49.3], [-6.22, -10.75, 49.19], [-5.93, -8.33, 48.96], [-5.16, -5.09, 48.7], [-3.64, -8.15, 48.64], [-1.65, -7.13, 48.57], [-4.41, -3.68, 48.4], [-1.31, -9.63, 48.1], [-4.18, -6.15, 47.96], [-2.16, -5.11, 47.9], [-0.61, -8.18, 47.91], [-6.48, -4.94, 47.73], [-2.92, -11.11, 47.48], [-5.21, -11.54, 47.29], [-3.57, -9.1, 46.62], [-0.27, -7.8, 46.39], [-1.91, -5.36, 45.72], [-6.22, -5.79, 45.53], [-3.17, -11.96, 45.29], [-3.91, -8.73, 45.09], [-5.45, -11.8, 45.1], [-0.87, -10.76, 45.04], [-4.61, -7.28, 44.9], [-4.46, -4.69, 44.5], [-4.89, -9.78, 44.36], [-0.32, -8.74, 44.3], [-1.87, -11.81, 44.31], [-2.59, -8.58, 44.12], [-2.86, -6.18, 43.88], [-0.56, -6.61, 43.68], [-2.2, -4.17, 43.01], [-2.21, -11.44, 42.79], [-0.57, -9.0, 42.12], [-2.86, -9.43, 41.92], [-2.6, -7.03, 41.68], [-1.87, -3.8, 41.49], [-0.32, -6.87, 41.5], [-4.9, -5.83, 41.44], [-4.46, -10.92, 41.3], [-4.61, -8.33, 40.89], [-0.88, -4.85, 40.75], [-5.46, -3.81, 40.7], [-3.91, -6.88, 40.71], [-3.18, -3.65, 40.52], [-6.22, -9.82, 40.27], [-1.91, -10.25, 40.08], [-0.27, -7.81, 39.41], [-3.57, -6.51, 39.18], [-5.21, -4.07, 38.51], [-2.92, -4.5, 38.32], [-6.47, -10.67, 38.08], [-0.61, -7.43, 37.88], [-2.18, -10.51, 37.92], [-4.21, -9.41, 37.93], [-1.34, -5.99, 37.68], [-1.07, -3.31, 37.44], [-1.64, -8.49, 37.22], [-3.62, -7.45, 37.14], [-5.14, -10.49, 37.15], [-5.92, -7.27, 36.85], [-6.21, -4.85, 36.62], [-3.9, -5.3, 36.5], [-2.06, -11.45, 35.83], [-5.33, -10.13, 35.6], [-3.73, -7.59, 34.9], [-5.96, -8.09, 34.59], [-5.71, -5.74, 34.13], [-1.57, -10.96, 34.38], [-3.42, -5.44, 34.46], [-1.31, -4.59, 34.91], [-1.07, -9.41, 34.33], [-1.42, -6.78, 33.5], [-3.8, -3.39, 33.71], [-4.97, -11.16, 33.53], [-0.62, -5.36, 33.6], [-2.84, -10.77, 33.38], [-2.8, -8.57, 33.17], [-4.94, -9.07, 32.96], [-1.01, -4.4, 32.41]], "relaxed_positions_A": [[-3.29, -13.34, 7.0], [-4.95, -12.39, 8.66], [-3.3, -13.34, 10.32], [-4.95, -12.38, 13.64], [-3.3, -13.33, 15.3], [-4.95, -12.38, 16.97], [-3.3, -13.33, 20.18], [-4.95, -12.38, 21.85], [-3.3, -13.33, 23.51], [-4.97, -14.21, 26.81], [-3.33, -15.17, 28.48], [-4.99, -14.23, 30.13], [-6.59, -13.34, 7.0], [-1.65, -12.39, 8.66], [-6.59, -13.34, 10.32], [-1.65, -12.38, 13.64], [0.0, -13.33, 15.3], [-1.65, -12.38, 16.97], [0.0, -13.33, 20.18], [-1.65, -12.38, 21.85], [0.0, -13.33, 23.51], [-1.68, -14.2, 26.82], [-0.02, -15.16, 28.46], [-1.67, -14.21, 30.15], [-1.64, -10.48, 7.0], [-3.3, -9.53, 8.66], [-1.65, -10.48, 10.32], [-3.3, -9.52, 13.64], [-1.65, -10.48, 15.3], [-3.3, -9.52, 16.97], [-1.65, -10.48, 20.18], [-3.3, -9.52, 21.85], [-1.65, -10.48, 23.51], [-3.31, -11.36, 26.82], [-1.66, -12.3, 28.5], [-3.32, -11.34, 30.14], [-3.29, -7.63, 7.0], [-4.95, -6.67, 8.66], [-3.3, -7.63, 10.32], [-4.95, -6.67, 13.64], [-3.3, -7.62, 15.3], [-4.95, -6.67, 16.97], [-3.3, -7.62, 20.18], [-4.95, -6.67, 21.85], [-3.3, -7.62, 23.51], [-4.96, -8.5, 26.8], [-3.32, -9.45, 28.47], [-4.95, -8.48, 30.12], [-4.94, -10.48, 7.0], [-6.59, -9.53, 8.66], [-4.95, -10.48, 10.32], [0.0, -9.52, 13.64], [-4.95, -10.48, 15.3], [0.0, -9.52, 16.97], [-4.95, -10.48, 20.18], [0.0, -9.52, 21.85], [-4.95, -10.48, 23.51], [-0.01, -11.36, 26.83], [-4.96, -12.31, 28.49], [-6.6, -11.36, 30.16], [-6.59, -7.63, 7.0], [-1.65, -6.67, 8.66], [-6.59, -7.63, 10.32], [-1.65, -6.67, 13.64], [0.0, -7.62, 15.3], [-1.65, -6.67, 16.97], [0.0, -7.62, 20.18], [-1.65, -6.67, 21.85], [0.0, -7.62, 23.51], [-1.65, -8.49, 26.83], [-6.6, -9.45, 28.49], [-1.67, -8.5, 30.15], [-1.64, -4.77, 7.0], [-3.3, -3.82, 8.66], [-1.65, -4.77, 10.32], [-3.3, -3.81, 13.64], [-1.65, -4.76, 15.3], [-3.3, -3.81, 16.97], [-1.65, -4.76, 20.18], [-3.3, -3.81, 21.85], [-1.65, -4.76, 23.51], [-3.29, -5.62, 26.82], [-1.65, -6.58, 28.5], [-3.31, -5.65, 30.16], [-3.29, -1.91, 7.0], [-4.95, -0.96, 8.66], [-3.3, -1.91, 10.32], [-4.95, -0.95, 13.64], [-3.3, -1.9, 15.3], [-4.95, -0.95, 16.97], [-3.3, -1.9, 20.18], [-4.95, -0.95, 21.85], [-3.3, -1.9, 23.51], [-4.96, -2.79, 26.84], [-3.31, -3.73, 28.51], [-4.96, -2.79, 30.18], [-4.94, -4.77, 7.0], [-6.59, -3.82, 8.66], [-4.95, -4.77, 10.32], [0.0, -3.81, 13.64], [-4.95, -4.76, 15.3], [0.0, -3.81, 16.97], [-4.95, -4.76, 20.18], [0.0, -3.81, 21.85], [-4.95, -4.76, 23.51], [-0.01, -5.63, 26.82], [-4.95, -6.59, 28.45], [-6.57, -5.66, 30.14], [-6.59, -1.91, 7.0], [-1.65, -0.96, 8.66], [-6.59, -1.91, 10.32], [-1.65, -0.95, 13.64], [0.0, -1.9, 15.3], [-1.65, -0.95, 16.97], [0.0, -1.9, 20.18], [-1.65, -0.95, 21.85], [0.0, -1.9, 23.51], [-1.66, -2.78, 26.84], [-6.61, -3.74, 28.51], [-1.66, -2.76, 30.16], [-1.64, -16.2, 7.0], [-3.3, -15.25, 8.66], [-1.65, -16.2, 10.32], [-3.3, -15.24, 13.64], [-1.65, -16.19, 15.3], [-3.3, -15.24, 16.97], [-1.65, -16.19, 20.18], [-3.3, -15.24, 21.85], [-1.65, -16.19, 23.51], [-3.31, -17.08, 26.82], [-1.68, -0.87, 28.5], [-3.32, -17.06, 30.17], [-4.94, -16.2, 7.0], [-6.59, -15.25, 8.66], [-4.95, -16.2, 10.32], [0.0, -15.24, 13.64], [-4.95, -16.19, 15.3], [0.0, -15.24, 16.97], [-4.95, -16.19, 20.18], [0.0, -15.24, 21.85], [-4.95, -16.19, 23.51], [-0.01, -17.08, 26.83], [-4.95, -0.89, 28.49], [-6.6, -17.05, 30.14], [-4.26, -2.64, 53.55], [-1.62, -15.12, 52.97], [-6.11, -15.61, 52.62], [-6.13, -13.4, 52.49], [-3.89, -1.66, 52.36], [-1.66, -12.99, 52.39], [-3.75, -12.23, 52.13], [-4.74, -0.25, 52.45], [-4.37, -14.77, 51.52], [-4.56, -2.42, 51.03], [-0.1, -1.6, 51.4], [-4.86, -13.22, 51.49], [-2.38, -1.25, 51.84], [-2.66, -16.09, 51.32], [-0.43, -16.58, 50.95], [-2.05, -14.03, 50.32], [-5.35, -12.73, 50.04], [-0.59, -1.74, 49.37], [-2.92, -2.2, 49.26], [-2.63, -16.92, 49.03], [-1.86, -13.68, 48.77], [-0.34, -16.74, 48.71], [-4.95, -15.72, 48.64], [-1.11, -12.27, 48.47], [-4.61, -1.07, 48.17], [-0.88, -14.74, 48.03], [-5.46, -13.69, 47.98], [-3.91, -16.77, 47.98], [-3.18, -13.53, 47.8], [-6.22, -2.56, 47.55], [-1.91, -2.99, 47.36], [-0.27, -0.55, 46.69], [-3.57, -16.39, 46.46], [-5.21, -13.95, 45.79], [-2.92, -14.38, 45.6], [-6.47, -3.41, 45.36], [-0.6, -0.17, 45.16], [-2.15, -3.24, 45.17], [-4.17, -2.2, 45.11], [-1.31, -15.87, 44.97], [-1.16, -13.28, 44.57], [-1.59, -1.23, 44.43], [-3.62, -0.19, 44.37], [-5.16, -3.26, 44.38], [-5.89, -0.02, 44.19], [-6.15, -14.77, 43.95], [-3.86, -15.2, 43.75], [-5.5, -12.76, 43.08], [-5.51, -2.89, 42.86], [-3.86, -0.44, 42.19], [-6.16, -0.87, 41.99], [-5.9, -15.62, 41.75], [-5.17, -12.39, 41.56], [-3.62, -15.45, 41.57], [-1.6, -14.42, 41.51], [-1.16, -2.37, 41.37], [-1.31, -16.92, 40.97], [-4.18, -13.44, 40.82], [-2.16, -12.4, 40.77], [-0.61, -15.47, 40.78], [-6.48, -12.24, 40.59], [-2.92, -1.26, 40.34], [-5.21, -1.69, 40.15], [-3.57, -16.4, 39.48], [-0.27, -15.1, 39.25], [-1.91, -12.66, 38.58], [-6.22, -13.09, 38.39], [-3.17, -2.11, 38.15], [-3.91, -16.03, 37.94], [-5.48, -1.97, 37.99], [-0.9, -0.85, 38.02], [-4.64, -14.58, 37.76], [-4.36, -11.9, 37.51], [-4.94, -17.08, 37.28], [-0.33, -16.04, 37.22], [-1.83, -1.92, 37.23], [-2.62, -15.85, 36.92], [-2.91, -13.44, 36.7], [-0.59, -13.9, 36.58], [-5.34, -2.9, 35.89], [-2.02, -1.56, 35.67], [-0.42, -16.19, 34.98], [-2.67, -16.67, 34.66], [-2.4, -14.36, 34.2], [-4.89, -2.42, 34.43], [-0.12, -14.04, 34.55], [-4.6, -13.2, 34.97], [-4.35, -0.88, 34.35], [-4.73, -15.37, 33.52], [-0.46, -11.99, 33.8], [-1.7, -2.59, 33.6], [-3.9, -13.96, 33.66], [-6.17, -2.23, 33.45], [-6.12, -17.16, 33.26], [-1.65, -0.48, 33.01], [-4.22, -12.95, 32.48], [-0.96, -11.21, 53.55], [-4.92, -6.55, 52.97], [-2.81, -7.04, 52.62], [-2.83, -4.82, 52.49], [-0.59, -10.23, 52.36], [-4.96, -4.42, 52.39], [-0.46, -3.65, 52.13], [-1.44, -8.82, 52.45], [-1.07, -6.19, 51.52], [-1.26, -10.99, 51.03], [-3.4, -10.17, 51.4], [-1.57, -4.64, 51.49], [-5.68, -9.82, 51.84], [-5.96, -7.51, 51.32], [-3.73, -8.01, 50.95], [-5.35, -5.46, 50.32], [-2.05, -4.15, 50.04], [-3.89, -10.31, 49.37], [-6.22, -10.77, 49.26], [-5.92, -8.34, 49.03], [-5.16, -5.1, 48.77], [-3.64, -8.17, 48.71], [-1.65, -7.15, 48.64], [-4.41, -3.69, 48.47], [-1.31, -9.64, 48.17], [-4.18, -6.16, 48.03], [-2.16, -5.12, 47.98], [-0.61, -8.19, 47.98], [-6.48, -4.96, 47.8], [-2.92, -11.13, 47.55], [-5.21, -11.56, 47.36], [-3.57, -9.12, 46.69], [-0.27, -7.82, 46.46], [-1.91, -5.38, 45.79], [-6.22, -5.81, 45.6], [-3.17, -11.98, 45.36], [-3.9, -8.75, 45.16], [-5.45, -11.82, 45.17], [-0.87, -10.78, 45.11], [-4.61, -7.3, 44.97], [-4.46, -4.71, 44.57], [-4.89, -9.8, 44.43], [-0.32, -8.76, 44.37], [-1.86, -11.83, 44.38], [-2.59, -8.6, 44.19], [-2.85, -6.2, 43.95], [-0.56, -6.62, 43.75], [-2.2, -4.18, 43.08], [-2.21, -11.46, 42.86], [-0.56, -9.02, 42.19], [-2.86, -9.45, 41.99], [-2.6, -7.05, 41.75], [-1.87, -3.81, 41.56], [-0.32, -6.88, 41.57], [-4.9, -5.84, 41.51], [-4.46, -10.94, 41.37], [-4.61, -8.35, 40.97], [-0.88, -4.87, 40.82], [-5.46, -3.83, 40.77], [-3.91, -6.9, 40.78], [-3.18, -3.66, 40.59], [-6.22, -9.84, 40.34], [-1.91, -10.26, 40.15], [-0.27, -7.82, 39.48], [-3.57, -6.53, 39.25], [-5.21, -4.08, 38.58], [-2.92, -4.51, 38.39], [-6.47, -10.68, 38.15], [-0.61, -7.45, 37.95], [-2.18, -10.54, 37.99], [-4.2, -9.42, 38.03], [-1.34, -6.01, 37.76], [-1.06, -3.33, 37.51], [-1.64, -8.51, 37.28], [-3.62, -7.47, 37.22], [-5.13, -10.49, 37.24], [-5.92, -7.28, 36.92], [-6.21, -4.86, 36.69], [-3.89, -5.32, 36.57], [-2.04, -11.48, 35.9], [-5.31, -10.12, 35.68], [-3.72, -7.61, 34.98], [-5.96, -8.1, 34.67], [-5.7, -5.77, 34.17], [-1.57, -10.98, 34.45], [-3.42, -5.46, 34.54], [-1.29, -4.62, 34.98], [-1.04, -9.45, 34.39], [-1.43, -6.81, 33.56], [-3.78, -3.42, 33.78], [-4.97, -11.17, 33.63], [-0.62, -5.39, 33.67], [-2.84, -10.79, 33.46], [-2.79, -8.59, 33.27], [-4.93, -9.08, 33.04], [-1.03, -4.42, 32.47]], "largest_force_eV_per_A": 0.048}, "notes_on_the_results": {"warnings": ["In the slab of Y₂SiO₅, the elements' potentials have shifted from the bulk's by amounts that differ by 0.28 eV, and their mean places its edges.", "The joined cell has rearranged, moving an atom of Se in WSe₂ by 1.9 Å, and another search could end elsewhere.", "Alone, the slab of WSe₂ has rearranged, moving an atom of W by 1.9 Å, much as in the joined cell. Its bare levels are that slab's, and the work is measured against it."]}, "run_times": ["structure search with the learned potential PET-MAD and D3 (336 atoms): 920 s on 16 vCPUs (AMD EPYC).", "r²SCAN+rVV10 potentials and edges of a bulk crystal in our DFT code, 2 runs (6 to 32 atoms): 6 to 22 s each on 16 vCPUs (AMD EPYC, Intel Xeon).", "HSE06 band edges of a bulk crystal in our DFT code (6 atoms): 15 s on 16 vCPUs (AMD EPYC).", "HSE06 band edges of a bulk crystal in our DFT code (32 atoms): 7 s on 60 vCPUs (AMD EPYC).", "r²SCAN+rVV10 relaxation of a slab in our DFT code (336 atoms): 2,892 s on 60 vCPUs (AMD EPYC).", "r²SCAN+rVV10 single point of a slab in our DFT code (336 atoms): 708 s on 60 vCPUs (AMD EPYC).", "r²SCAN+rVV10 relaxation of a slab in our DFT code, 2 runs (144 to 192 atoms): 306 to 400 s each on 16 vCPUs (AMD EPYC).", "r²SCAN+rVV10 single point of a slab in our DFT code, 2 runs (144 to 192 atoms): 152 to 314 s each on 16 vCPUs (AMD EPYC)."]}